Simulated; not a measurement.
{"film": "amorphous In–W–Zn oxide (In:W:Zn = 3:1:2)", "defect": "one H in an oxygen vacancy", "series": "Single H atoms in oxygen vacancies in amorphous In–W–Zn oxide (In:W:Zn = 3:1:2), from site to site", "method": "Plane-wave PAW DFT in our DFT code, at the one k-point (¼, ¼, ¼) and at the film's own fixed lattice. r²SCAN found the structures, with the middle of a smooth cutoff at 330 eV in the searches and then at 540 eV. HSE06, DD-PBE0 and HISS are single points at those structures, at 510 eV. DD-PBE0 has 1/ε∞ = 0.254 of exact exchange, by the film's calculated ε∞, and HISS is a double range-separated hybrid. An even number of electrons was relaxed without spin, and then tested for a lower magnetic state in r²SCAN, but in the hybrids' single points only at saddles with a narrow gap, and where W has about a fifth or more of r²SCAN's highest filled level. \"HSE06, relaxed\" is no single point, but has each structure converged again in HSE06. At each charge DFT relaxed starting structures about the site, and for a full shell that stayed there a learned potential proposed more. The lowest form at the site was taken, which needn't be the lowest in the cell. Where hops were searched, it then settled, step by step, into any lower minimum that it reaches with its electrons kept, either over less than 0.2 eV or, if that minimum is no hop away, by a way no higher than its lowest hop. Values are for the settled form unless they say otherwise. No search was made for single electrons on one or two W ions, which r²SCAN may not hold. Only forms with the H on metal were searched, and a hydroxyl beside trapped electrons may lie lower, as one did by 1.1 eV in r²SCAN in a cell of amorphous SnO₂. Further electrons count as the defect's if a metal within 4.2 Å of the H has a good share of them, so their trap may be a new bond beside it. Some starts at −1 moved metals, an O or the H by 1 to 3 Å to make room for one, and how fast such a form arises is unknown. The learned potential followed up only the first round of those starts, and only where that gave a new or lower form. A hop moves an O or H by over 1.5 Å to another site, or changes what an H is bonded to. It keeps any trapped electrons at every minimum and saddle on its way, and in r²SCAN has a barrier back of at least 0.15 eV. Its barrier is r²SCAN's highest saddle over the start, with no zero-point energy or correction for images. Where it has several, those within 0.1 eV of that one were tested too, and some lower ones, as where its prefactor is large. Its rate adds the waiting time over any of them that lengthens the wait by a quarter or more in some method. An untested one may still be the slowest. A rate is along that one way, and counts no time in any minimum but the start. A hop's end may fall further. A single hop may be undone, so these aren't the activation energies of diffusion. Climbing-image nudged elastic bands (NEBs) ran towards the likeliest neighbouring minima. A saddle was sought at each hump, and any that converged was relaxed down both sides, until saddles, or NEBs with no hump, joined the two ends, or a few rounds had run. The lowest hops found are given, with each sort of end in turn. Rates are from harmonic transition-state theory with quantum modes and no thermal expansion, times Skodje and Truhlar's tunnelling factor for a parabolic barrier. A prefactor is one saddle's rate divided by exp(−barrier/kT), so it includes the zero-point energy, which the barrier leaves out. Every method's rate has r²SCAN's prefactor, in which any other mode within 15 cm⁻¹ of zero counts as 15. The modes are the whole cell's, at the lower cutoff. Structures and charges are r²SCAN's. A metal counts as bonded to O and to H within 2.65 and 2.45 Å for In, 2.55 and 2.25 Å for W and 2.5 and 2.25 Å for Zn. A bond to O is broken or made if it passes that by 0.15 Å on both sides. Coordinates are in Å from the O, the vacant site, the H or the middle of two H.", "film's_making": "The film is modelled by 6 cubic and periodic cells of 155 atoms, with no surface and no hydrogen of their own. They're fully oxidised (In at +3, W at +6, Zn at +2), so no cation dopes them, and they have no carriers. A learned potential cooled each from a melt, at 30 K/ps from 1,900 to 700 K, at no pressure. Its cations began mixed at random, and cells so small can't show whether they would separate. r²SCAN relaxed the cells to zero pressure, though a cube keeps a shear stress, mostly of 1 to 2 GPa, and aged them: it put a vacancy (neutral, and +2) or a proton at each O, or a hydride beside each metal atom, relaxed, undid that and relaxed again, and kept forms that were over 0.04 eV lower with no O–O or metal–metal bond. A wider search can still find lower ones. A sputtered or ALD film isn't made so, and its structure may differ.", "known_errors": "A random sample of defects was repeated, across some tens of amorphous oxides of In or Sn with various other cations. At the same structures, 55 r²SCAN barriers differed in VASP by 0.04 eV (root mean square; 5% of their mean). Against the RPA at the same structures, 227 barriers differed by 14% of their mean in r²SCAN, 8% in HSE06, 7% in DD-PBE0 and 18% in HISS (root mean squares). On average r²SCAN's were 7% lower, and HISS's 7% higher. The following tests are of the same methods in amorphous In–Ga–Zn oxides, and not in this film. At 34 sites r²SCAN's search was repeated with twice the effort and another seed. Of their 50 lowest barriers, 37 stayed within 0.05 eV. The rest moved by a median of 24%, and three several-fold, mostly as the defect began in another form. At the full cutoff and with opposite finite differences, 12 hops' r²SCAN prefactors moved by 0.08 of a decade (root mean square; 20%), but the harmonic approximation itself wasn't tested. Converged again in cells eight times as large, in r²SCAN at the lower cutoff, 61 barriers moved by 0.10 eV (root mean square; 12% of their mean), and most where the defect rearranges the film widely. Nine more had saddles whose filled level lay over r²SCAN's conduction edge or within 0.3 eV of it, and at least four of those ionised. Even with their electrons kept at the defect, the nine fell by 25% on average (17% in HSE06 at those structures), and two by over 75%.", "lab_check": "Nothing that this method gives for defects in this film has been checked against measurements. Against six measured amorphous oxides with Sn or Mg, HSE06's gaps were on average 31% too narrow, and HISS's and DD-PBE0's 12 and 15% off (root mean squares). What follows is of the same method in oxides of In, Ga and Zn alone. We found no measured barrier or rate that is known to be this defect's, so these values are unchecked. Models of films' anneals and transistors' drift that were built on like calculations have missed their tests against measurements.", "cell": {"atoms": "In30 W10 Zn20 O95", "side_Å": 12.56, "film's_density_g/cm³": 6.67}, "site": "cell 5, site 118 (InZn3), an O that was chosen at random, apart from its cell's others", "charges": [{"charge": "+1", "start": {"vacant_O_site_in_the_perfect_film": {"its_metals_(and_how_many_O_each_has)": "Zn at 1.96 Å (4 O), Zn at 1.97 Å (5 O), Zn at 2.00 Å (4 O), In at 2.21 Å (6 O)", "Bader_charge_e": -1.28, "electron's_potential_energy_over_the_mean_at_O_eV": -0.08}, "hydrogen_is": "H on metal", "hydrogen": [{"nearest_O_Å": 2.483, "its_metals": "Zn at 1.66 Å (3 O), Zn at 1.68 Å (3 O)", "Bader_charge_e": -0.42}]}, "search": "55 relaxations at neighbouring places, 31 NEBs and 37 saddles", "hops": [{"hop": "H moves among the metals", "saddles_on_the_way": 1, "H_moves_Å": [2.64], "film's_change": {"furthest_move": "O by 2.07 Å", "move_over_0.5_Å": "5 O, 2 Zn and 1 In", "bonds_broken": "2 In–O and 2 Zn–O", "bonds_made": "3 In–O and 3 Zn–O"}, "saddle": {"its_unstable_mode_moves_most": "H", "hydrogen": [{"nearest_O_Å": 2.554, "its_metals": "Zn at 1.58 Å (3 O)", "Bader_charge_e": -0.41}], "atoms_within_3.5_Å_of_the_moving_H_xyz": "H 0.00 0.00 0.00; Zn -0.84 -0.98 -0.91; Zn -1.86 1.23 0.60; O -1.25 0.26 2.21; O 1.52 1.53 -1.46; In -0.07 -1.38 2.33; O -2.72 -0.47 -0.40; In 0.98 2.63 0.14; O -0.72 -2.89 -0.40; O -0.75 2.78 1.20; O -0.78 -1.45 -2.81; Zn 2.97 0.21 -1.41; Zn 0.49 1.44 -3.00; O 2.52 1.81 1.31", "imaginary_wavenumber_cm⁻¹": 231}, "end": {"hydrogen_is": "H on metal", "hydrogen": [{"nearest_O_Å": 2.7, "its_metals": "Zn at 1.66 Å (3 O), In at 1.92 Å (4 O)", "Bader_charge_e": -0.42}]}, "end_over_the_start_eV": {"r²SCAN": 0.3, "HSE06": 0.27, "DD-PBE0": 0.27, "HISS": 0.25, "HSE06, relaxed": 0.26}, "barrier_eV": {"r²SCAN": 1.04, "HSE06": 1.05, "DD-PBE0": 1.05, "HISS": 1.04, "HSE06, relaxed": 1.05}, "barrier's_range_across_methods": {"eV": 0.01, "percent_of_their_mean": 1}, "zero-point_change_eV": -0.03, "rates": {"100 °C": {"prefactor_THz": 20.0, "log10_of_the_rate_per_second": {"r²SCAN": -0.8, "HSE06": -0.9, "DD-PBE0": -0.9, "HISS": -0.7, "HSE06, relaxed": -0.8}, "range_in_decades": 0.2, "H's_rate_over_D's": 1.5}, "250 °C": {"prefactor_THz": 17.0, "log10_of_the_rate_per_second": {"r²SCAN": 3.2, "HSE06": 3.1, "DD-PBE0": 3.1, "HISS": 3.3, "HSE06, relaxed": 3.2}, "range_in_decades": 0.1, "H's_rate_over_D's": 1.4}, "400 °C": {"prefactor_THz": 16.0, "log10_of_the_rate_per_second": {"r²SCAN": 5.4, "HSE06": 5.4, "DD-PBE0": 5.4, "HISS": 5.5, "HSE06, relaxed": 5.4}, "range_in_decades": 0.1, "H's_rate_over_D's": 1.3}}}, {"hop": "from H on metal to a hydroxyl", "saddles_on_the_way": 2, "H_moves_Å": [3.18], "film's_change": {"furthest_move": "O by 1.55 Å", "move_over_0.5_Å": "5 O", "bonds_broken": "1 In–O and 2 Zn–O", "bonds_made": "1 In–O and 1 Zn–O"}, "saddle": {"its_unstable_mode_moves_most": "H", "hydrogen": [{"nearest_O_Å": 1.332, "next_O_Å": 2.98, "between_those_O_Å": 3.91, "nearest_O's_metals": "W at 1.87 Å (6 O), In at 2.62 Å (6 O)", "its_metals": "Zn at 1.97 Å (3 O), Zn at 2.18 Å (3 O)", "Bader_charge_e": 0.12}], "atoms_within_3.5_Å_of_the_moving_H_xyz": "H 0.00 0.00 0.00; O -0.34 0.56 -1.16; Zn -0.20 -0.04 1.96; Zn 0.69 -1.95 0.69; Zn 2.15 -0.13 -1.19; W 0.12 2.20 -1.94; O -1.21 -2.46 1.17; In -0.71 -1.73 -2.40; O 1.26 -0.99 -2.70; O 3.11 -0.04 0.43; O 0.73 -2.89 -1.07; O 0.34 3.21 -0.52; O 1.97 1.67 -2.01; O -1.93 0.32 2.68; O 0.83 1.31 3.03; In 2.60 1.16 1.97; O -1.90 2.77 0.91", "imaginary_wavenumber_cm⁻¹": 1389}, "end": {"hydrogen_is": "a hydroxyl", "hydrogen": [{"nearest_O_Å": 0.997, "next_O_Å": 1.73, "between_those_O_Å": 2.73, "nearest_O's_metals": "W at 2.04 Å (6 O), In at 2.46 Å (6 O)", "Bader_charge_e": 0.63}], "trapped_electrons": {"of_the_highest_filled_level": "Zn with 3 O has 19% (and gains 0.55 e), Zn with 3 O has 16% (and gains 0.40 e), Zn with 4 O has 7% (and gains 0.13 e)", "closest_of_those_metals": "Zn–Zn at 2.49 Å, against 2.92 in the perfect film"}}, "end_over_the_start_eV": {"r²SCAN": -0.27, "HSE06": -0.15, "DD-PBE0": -0.14, "HISS": 0.14, "HSE06, relaxed": -0.15}, "barrier_eV": {"r²SCAN": 1.29, "HSE06": 1.41, "DD-PBE0": 1.42, "HISS": 1.69, "HSE06, relaxed": 1.41}, "barrier's_range_across_methods": {"eV": 0.39, "percent_of_their_mean": 27}, "zero-point_change_eV": -0.12, "rates": {"100 °C": {"prefactor_THz": 1900.0, "log10_of_the_rate_per_second": {"r²SCAN": -2.2, "HSE06": -3.7, "DD-PBE0": -3.9, "HISS": -7.5, "HSE06, relaxed": -3.7}, "range_in_decades": 5.3, "H's_rate_over_D's": 6.4}, "250 °C": {"prefactor_THz": 340.0, "log10_of_the_rate_per_second": {"r²SCAN": 2.1, "HSE06": 1.0, "DD-PBE0": 0.8, "HISS": -1.7, "HSE06, relaxed": 1.0}, "range_in_decades": 3.8, "H's_rate_over_D's": 2.6}, "400 °C": {"prefactor_THz": 190.0, "log10_of_the_rate_per_second": {"r²SCAN": 4.6, "HSE06": 3.7, "DD-PBE0": 3.6, "HISS": 1.6, "HSE06, relaxed": 3.7}, "range_in_decades": 3.0, "H's_rate_over_D's": 2.0}}}, {"hop": "from H on metal to a hydroxyl", "saddles_on_the_way": 2, "H_moves_Å": [1.81], "film's_change": {"furthest_move": "O by 1.43 Å", "move_over_0.5_Å": "4 O", "bonds_broken": "1 In–O and 1 Zn–O", "bonds_made": "1 Zn–O"}, "saddle": {"its_unstable_mode_moves_most": "H", "hydrogen": [{"nearest_O_Å": 1.289, "next_O_Å": 2.93, "between_those_O_Å": 3.7, "nearest_O's_metals": "Zn at 1.98 Å (4 O), Zn at 2.05 Å (4 O), In at 2.06 Å (5 O)", "Bader_charge_e": 0.1}], "atoms_within_3.5_Å_of_the_moving_H_xyz": "H 0.00 0.00 0.00; O 1.14 0.48 -0.35; Zn -1.06 -1.42 -0.18; Zn -1.85 0.48 1.19; Zn 0.46 0.52 -2.20; In 0.90 1.87 1.15; Zn 2.77 -0.75 -0.58; O -0.04 -2.79 0.90; O -0.89 1.97 2.17; O -0.99 -2.26 -1.99; O 2.03 -0.94 -2.39; O -1.50 -0.61 2.89; O 2.14 0.85 2.51; O -2.97 -1.69 0.25; O -2.20 1.17 -2.36", "imaginary_wavenumber_cm⁻¹": 1222}, "end": {"hydrogen_is": "a hydroxyl", "hydrogen": [{"nearest_O_Å": 0.996, "next_O_Å": 2.78, "between_those_O_Å": 2.58, "nearest_O's_metals": "Zn at 2.08 Å (4 O), In at 2.08 Å (5 O), Zn at 2.13 Å (4 O)", "Bader_charge_e": 0.5}], "trapped_electrons": {"of_the_highest_filled_level": "Zn with 3 O has 20% (and gains 0.62 e), Zn with 3 O has 17% (and gains 0.38 e)", "closest_of_those_metals": "Zn–Zn at 2.47 Å, against 2.83 in the perfect film"}}, "end_over_the_start_eV": {"r²SCAN": 1.05, "HSE06": 1.08, "DD-PBE0": 1.09, "HISS": 1.4}, "barrier_eV": {"r²SCAN": 1.3, "HSE06": 1.39, "DD-PBE0": 1.41, "HISS": 1.72, "HSE06, relaxed": 1.34}, "barrier's_range_across_methods": {"eV": 0.42, "percent_of_their_mean": 30}, "zero-point_change_eV": -0.13, "rates": {"100 °C": {"prefactor_THz": 2200.0, "log10_of_the_rate_per_second": {"r²SCAN": -2.2, "HSE06": -3.5, "DD-PBE0": -3.8, "HISS": -7.9, "HSE06, relaxed": -2.7}, "range_in_decades": 5.7, "H's_rate_over_D's": 3.0}, "250 °C": {"prefactor_THz": 760.0, "log10_of_the_rate_per_second": {"r²SCAN": 2.4, "HSE06": 1.4, "DD-PBE0": 1.3, "HISS": -1.7, "HSE06, relaxed": 2.0}, "range_in_decades": 4.1, "H's_rate_over_D's": 2.1}, "400 °C": {"prefactor_THz": 480.0, "log10_of_the_rate_per_second": {"r²SCAN": 5.0, "HSE06": 4.2, "DD-PBE0": 4.1, "HISS": 1.8, "HSE06, relaxed": 4.7}, "range_in_decades": 3.2, "H's_rate_over_D's": 1.8}}, "notes": ["At the end, relaxing in HSE06 led to another structure, with a move of 2.5 Å, so that has no value."]}]}], "note_on_the_runs": "A run of rough relaxations has up to four, with the time of all and the steps of the longest.", "run_times": ["rough r²SCAN relaxations of a search, in our DFT code, 18 runs (155 atoms): 424 to 2,119 s each on 4 vCPUs (AMD EPYC, Intel Xeon).", "rough r²SCAN bands, with their saddles and descents, in our DFT code, 31 runs (155 atoms): 213 to 2,734 s each on 4 vCPUs (AMD EPYC, Intel Xeon).", "r²SCAN saddle search and single point, in our DFT code, 3 runs (155 atoms): 568 to 633 s each on 8 vCPUs (Intel Xeon).", "single points in HSE06, DD-PBE0, HISS, with the search for lower states, in our DFT code, 4 runs (155 atoms): 46 to 49 s each on one H100.", "HSE06 saddle search and single point, in our DFT code, 2 runs (155 atoms): 895 to 2,122 s each on 16 vCPUs (AMD EPYC).", "r²SCAN relaxation and single point, in our DFT code, 3 runs (155 atoms): 301 to 597 s each on 8 vCPUs (AMD EPYC, Intel Xeon).", "HSE06 relaxation and single point, in our DFT code, 2 runs (155 atoms): 34 to 64 s each on one H100.", "the whole cell's rough r²SCAN force constants, by finite differences, in our DFT code, 4 runs (155 atoms): 175 to 204 s each on one H100.", "HSE06 saddle search and single point, in our DFT code (155 atoms): 43 s on one H100.", "single points in HSE06, DD-PBE0, HISS, with the search for lower states, in our DFT code, 2 runs (155 atoms): 916 to 1,944 s each on 16 vCPUs (AMD EPYC, Intel Xeon).", "HSE06 relaxation and single point, in our DFT code (155 atoms): 571 s on 16 vCPUs (AMD EPYC)."]}